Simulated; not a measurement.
{"series": "Ordered monolayers: R–NH₂ → RNH₂*; bare Ti(0001); 3.37 molecules per nm²", "what_changes": "the tail", "about": "These values are gathered from the members' own records, and the series may have further members that aren't given here. A pair of members is compared in the methods that have both. The methods disagree on it if two put it in opposite orders, each by more than any stated margin, and it's otherwise too close to tell if one is within that margin. Signs are counted likewise. A percentage is null where the mean size is within the margin. Agreement between methods doesn't show that they're right.", "quantities": [{"quantity": "the energy of the equation, per molecule, in eV", "methods_and_checks": ["Plane-wave PAW DFT in VASP 6.6.1, at 0 K with no vibrations. rev-vdW-DF2 relaxed the structures, and r²SCAN+rVV10, optB88-vdW and BEEF-vdW are single points on those. These calculations missed our marks against measured monolayers, as their changes of work function are off by 69 to 87%, mostly too negative, and their energies are unchecked. A second, harder search of 55 random layers found a packing over 0.1 eV lower for 3 of them, by up to 0.3 eV (16%). It moved their changes of work function, which depend strongly on the packing, by about 0.14 eV (12%) on average, and by up to 1.6 eV."], "members": [{"member": "R = phenyl", "note": "A ring has leant over, and binds the metal through its own carbons, so its values are unlike an upright layer's, which in BEEF-vdW is often the lower. A run with spin in rev-vdW-DF2, on the relaxations' k-points, kept 2.7 μB a cell, which the values leave out.", "rev-vdW-DF2": -3.16, "r²SCAN+rVV10": -3.71, "optB88-vdW": -2.96, "BEEF-vdW": -1.88}, {"member": "R = 1H,1H,2H,2H-perfluorodecyl", "note": "A run with spin in rev-vdW-DF2, on the relaxations' k-points, kept 2.7 μB a cell, which the values leave out.", "rev-vdW-DF2": -1.81, "r²SCAN+rVV10": -2.1, "optB88-vdW": -2.29, "BEEF-vdW": -1.83}], "agreement": {"margin": 0.1, "all methods": {"on_each_member's_sign": {"agree": 2, "disagree": 0}, "on_each_pair's_order": {"agree": 0, "disagree": 0, "too_close_to_tell": 1}}, "r²SCAN+rVV10 against rev-vdW-DF2": {"on_each_member's_sign": {"agree": 2, "disagree": 0}, "on_each_pair's_order": {"agree": 1, "disagree": 0}, "mean_difference": -0.42, "mean_absolute_difference_as_percent_of_the_mean_size": 16.9, "mean_absolute_difference_in_changes_between_members_as_percent_of_their_mean_size": 19.3}, "optB88-vdW against rev-vdW-DF2": {"on_each_member's_sign": {"agree": 2, "disagree": 0}, "on_each_pair's_order": {"agree": 1, "disagree": 0}, "mean_difference": -0.14, "mean_absolute_difference_as_percent_of_the_mean_size": 13.7, "mean_absolute_difference_in_changes_between_members_as_percent_of_their_mean_size": 50.4}, "BEEF-vdW against rev-vdW-DF2": {"on_each_member's_sign": {"agree": 2, "disagree": 0}, "on_each_pair's_order": {"agree": 0, "disagree": 0, "too_close_to_tell": 1}, "mean_difference": 0.63, "mean_absolute_difference_as_percent_of_the_mean_size": 26.2, "mean_absolute_difference_in_changes_between_members_as_percent_of_their_mean_size": 96.3}}}, {"quantity": "the change of work function, in eV", "methods_and_checks": ["Plane-wave PAW DFT in VASP 6.6.1, at 0 K with no vibrations. rev-vdW-DF2 relaxed the structures, and r²SCAN+rVV10, optB88-vdW and BEEF-vdW are single points on those. These calculations missed our marks against measured monolayers, as their changes of work function are off by 69 to 87%, mostly too negative, and their energies are unchecked. A second, harder search of 55 random layers found a packing over 0.1 eV lower for 3 of them, by up to 0.3 eV (16%). It moved their changes of work function, which depend strongly on the packing, by about 0.14 eV (12%) on average, and by up to 1.6 eV."], "members": [{"member": "R = phenyl", "note": "A ring has leant over, and binds the metal through its own carbons, so its values are unlike an upright layer's, which in BEEF-vdW is often the lower. A run with spin in rev-vdW-DF2, on the relaxations' k-points, kept 2.7 μB a cell, which the values leave out.", "rev-vdW-DF2": -1.99, "r²SCAN+rVV10": -2.3, "optB88-vdW": -1.94, "BEEF-vdW": -1.8}, {"member": "R = 1H,1H,2H,2H-perfluorodecyl", "note": "A run with spin in rev-vdW-DF2, on the relaxations' k-points, kept 2.7 μB a cell, which the values leave out.", "rev-vdW-DF2": -1.25, "r²SCAN+rVV10": -1.45, "optB88-vdW": -1.25, "BEEF-vdW": -1.13}], "agreement": {"margin": 0.3, "all methods": {"on_each_member's_sign": {"agree": 2, "disagree": 0}, "on_each_pair's_order": {"agree": 1, "disagree": 0}}, "r²SCAN+rVV10 against rev-vdW-DF2": {"on_each_member's_sign": {"agree": 2, "disagree": 0}, "on_each_pair's_order": {"agree": 1, "disagree": 0}, "mean_difference": -0.255, "mean_absolute_difference_as_percent_of_the_mean_size": 15.7, "mean_absolute_difference_in_changes_between_members_as_percent_of_their_mean_size": 14.9}, "optB88-vdW against rev-vdW-DF2": {"on_each_member's_sign": {"agree": 2, "disagree": 0}, "on_each_pair's_order": {"agree": 1, "disagree": 0}, "mean_difference": 0.025, "mean_absolute_difference_as_percent_of_the_mean_size": 1.5, "mean_absolute_difference_in_changes_between_members_as_percent_of_their_mean_size": 6.8}, "BEEF-vdW against rev-vdW-DF2": {"on_each_member's_sign": {"agree": 2, "disagree": 0}, "on_each_pair's_order": {"agree": 1, "disagree": 0}, "mean_difference": 0.155, "mean_absolute_difference_as_percent_of_the_mean_size": 9.6, "mean_absolute_difference_in_changes_between_members_as_percent_of_their_mean_size": 9.5}}}]}